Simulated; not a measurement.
{"material": "R-3m Ba₃V₂O₈(01-15) on I-4 ZnAl₂Se₄(100)", "family": "junctions of semiconductors and insulators", "design": {"substrate": "ZnAl2Se4", "film": "Ba3V2O8", "fit": 1}, "method": "One abrupt interface between two stoichiometric slabs in vacuum, at 0 K, with the film strained to the substrate. Indices are on the axes of each space group's standard setting. Each crystal was relaxed beforehand in r²SCAN+rVV10 in VASP. The learned potential PET-MAD ranked its faces and endings, and with D3 chose the arrangement, and but for magnetic metals and some other magnets set the film's thinning and inner displacements and each slab's far face, which DFT holds as they are. r²SCAN+rVV10 in our DFT code (PAW, 480 eV, dipole correction) relaxed up to 6 Å on each side of the interface, and the same atoms of each slab alone, for up to three pairs of endings. The values are those of the pair with the highest work of separation less the cost of its two cuts, which is the potential's less what the bare slabs gain in DFT. Band edges are those of the unstrained bulk crystals in HSE06, plus any spin–orbit shift from r²SCAN in VASP, lined up by the atoms' potentials in each slab's middle, and followed to the interface along any field there.", "check_against_measurements": {"summary": "The valence offsets were compared with published measurements on 103 pairs, whatever face was measured, and the conduction offsets on 40, many of them derived from measured gaps. They were 0.91 and 0.93 eV off (root mean square). Half of the valence offsets were within 0.38 eV, but 19 missed by over 1 eV, and the worst by 3.9 eV. Sorted afterwards, those with a face that is said to be made neutral by a partly filled plane, or with a warning of a field, did no better than predicting no change, and those with a gap of over 6 eV were about 1.2 eV off. The work and the dipole are unchecked. About a fifth of the library was added after this comparison: most of its magnets, ordered alloys and semimetals, every crystal of over 24 atoms, and those with Pr, Nd or a noble gas.", "properties": {"valence offset": {"bar": "missed, with a mean error in a change of 0.92 eV, against a bar of 0.35 and 1.76 for predicting no change", "least_change_taken_as_resolved": "0.95 eV"}, "conduction offset": {"bar": "missed, with a mean error in a change of 0.70 eV, against a bar of 0.35 and 1.42 for predicting no change", "least_change_taken_as_resolved": "0.95 eV"}}}, "known_limit": "Our DFT code often warns that a k-mesh, which is shifted off Γ, lacks the crystal's symmetry. For 107 bulk crystals with that warning, the HSE06 gaps were within 0.1 eV of VASP's. Its effect on the slabs is untested.", "warnings": ["Nothing tests how far the two crystals would react in time, or whether this interface could be grown. Other faces, endings or oxygen contents can give very different values."], "caution": "Some of these results are doubtful; see the notes after them.", "substrate": {"formula": "ZnAl2Se4", "space_group": "I-4", "lattice_lengths_A": [5.543, 5.543, 10.852], "face": "(100)", "cells_in_the_ending": 1, "outer_planes_before_relaxing": "Se₂, ZnAl₂ at 1.5 Å, Se₄ at 2.8 Å (the cut goes through a plane of Se₄, and leaves it partly filled, with Se₂)", "on_the_relaxed_bare_face": "each element's outermost atom lies at a depth of 0.0 Å for Se, 1.3 Å for Al and 1.8 Å for Zn", "hse06_gap_eV": 3.23, "r2scan_rvv10_gap_without_spin_orbit_coupling_eV": 2.89, "spin_orbit_coupling_included": true, "bare_ionisation_energy_eV": 7.28, "bare_electron_affinity_eV": 4.05}, "film": {"formula": "Ba3V2O8", "space_group": "R-3m", "lattice_lengths_A": [5.751, 5.751, 21.286], "face": "(01-15)", "cells_in_the_ending": 1, "outer_planes_before_relaxing": "O₃, O at 0.7 Å, Ba₃V₂ at 1.2 Å, O at 1.7 Å", "on_the_relaxed_bare_face": "each element's outermost atom lies at a depth of 0.0 Å for O, 1.0 Å for V and 1.1 Å for Ba", "note": "The lattice lengths are the unstrained crystal's, and the bare levels the strained film's.", "hse06_gap_eV": 5.34, "r2scan_rvv10_gap_without_spin_orbit_coupling_eV": 4.16, "spin_orbit_coupling_included": true, "bare_ionisation_energy_eV": 7.61, "bare_electron_affinity_eV": 2.27}, "fit": "2 cells of Ba₃V₂O₈(01-15) on 2 of ZnAl₂Se₄(100), with [2-1-10] along [010], in 120.3 Å² and 254 atoms; the film is strained by −0.6% and −3.6% in the plane and +1.6% along its normal", "values": {"valence_offset_eV": -1.11, "conduction_offset_eV": 1.0, "work_of_separation_J_per_m2": 0.48, "shortest_distance_across_A": 1.77, "interface_dipole_eV": -0.78, "alignment": "straddling (type I), with the lower conduction edge in ZnAl₂Se₄ and the higher valence edge in ZnAl₂Se₄"}, "standard_errors": {}, "definitions": {"valence_offset_eV": "The film's valence edge less the substrate's.", "conduction_offset_eV": "The film's conduction edge less the substrate's.", "work_of_separation_J_per_m2": "The energy to part the interface into two relaxed slabs, with the film still strained.", "shortest_distance_across_A": "The shortest distance between an atom of the substrate and one of the film.", "interface_dipole_eV": "How far joining raises the film's levels against the substrate's, from where a common vacuum level puts them."}, "search": ["the learned potential PET-MAD, with D3's dispersion, relaxed 32 placings, and has a work of separation of 0.49 J/m² for this one", "ZnAl₂Se₄ ends, before relaxing and in one cell of its face, in Se₂, ZnAl₂ at 1.5 Å, Se₄ at 2.8 Å (the cut goes through a plane of Se₄, and leaves it partly filled, with Se₂)", "Ba₃V₂O₈ ends, before relaxing and in one cell of its face, in O₃, O at 0.7 Å, Ba₃V₂ at 1.2 Å, O at 1.7 Å"], "other_endings": [], "bonding": "shortest distance across 1.77 Å (O–Al, the film's atom first); contacts within 1.17 times their covalent radii and 0.7 Å of both atoms' shortest: O–Al 0.8 per nm² at 1.77 Å, Ba–Se 5.0 per nm² at 3.23–3.43 Å", "structure": {"cell_A": [[5.543, 0.0, 0.0], [0.0, 21.704, 0.0], [0.0, 0.0, 53.76]], "symbols": "Se Se Zn Al Al Se Se Se Se Zn Al Al Se Se Se Se Zn Al Al Se Se Se Se Zn Al Al Se Se Se Se Zn Al Al Se Se Se Se Zn Al Al Se Se Se Se Zn Al Al Se Se Se Se Zn Al Al Se Se Se Se Zn Al Al Se Se Se Se Zn Al Al Se Se Se Se Zn Al Al Se Se Se Se Zn Al Al Se Se Se Se Zn Al Al Se Se Se Se Zn Al Al Se Se O O O O V Ba Ba Ba V O O O O O O O O V Ba Ba Ba V O O O O O O O O V Ba Ba Ba V O O O O O O O O V Ba Ba Ba V O O O O O O O O V Ba Ba Ba V O O O O O O O O V Ba Ba Ba V O O O O O O O O V Ba Ba Ba V O O O O O O O O V Ba Ba Ba V O O O O O O O O V Ba Ba Ba V O O O O O O O O V Ba Ba Ba V O O O O O O O O V Ba Ba Ba V O O O O O O O O V Ba Ba Ba V O O O O", "substrate_atoms": 98, "positions_from_the_learned_potential_A": [[1.46, 1.28, 7.01], [4.11, 4.14, 7.12], [0.35, 11.31, 8.84], [5.17, 4.98, 8.94], [2.74, 2.65, 8.35], [4.13, 6.88, 9.89], [1.45, 9.42, 9.95], [1.42, 3.95, 10.01], [4.1, 1.47, 10.04], [2.76, 5.45, 11.4], [2.79, 10.84, 11.36], [0.01, 8.15, 11.38], [1.37, 1.41, 12.69], [4.23, 3.99, 12.75], [4.08, 9.42, 12.78], [1.4, 6.86, 12.84], [0.0, 0.0, 14.15], [5.54, 5.43, 14.15], [2.77, 2.71, 14.15], [4.14, 6.86, 15.46], [1.46, 9.42, 15.52], [1.31, 3.99, 15.55], [4.17, 1.43, 15.61], [2.77, 5.43, 16.92], [2.77, 0.0, 16.92], [0.0, 8.14, 16.92], [1.37, 1.43, 18.23], [4.23, 3.99, 18.29], [4.08, 9.42, 18.32], [1.4, 6.86, 18.38], [0.0, 0.0, 19.69], [0.0, 5.43, 19.69], [2.77, 2.71, 19.69], [4.13, 6.92, 20.91], [1.48, 9.41, 20.99], [1.29, 4.01, 21.09], [4.16, 1.39, 21.14], [2.71, 5.57, 22.32], [2.77, 21.58, 22.4], [5.52, 8.18, 22.36], [1.46, 1.42, 23.67], [4.05, 4.01, 23.61], [4.09, 9.38, 23.82], [1.38, 6.95, 23.89], [5.25, 0.3, 24.8], [0.25, 5.06, 24.67], [2.77, 2.71, 25.25], [1.31, 4.14, 26.44], [4.19, 1.42, 26.53], [1.46, 12.13, 7.01], [4.11, 14.99, 7.12], [0.35, 0.46, 8.84], [5.17, 15.83, 8.94], [2.74, 13.5, 8.35], [4.13, 17.73, 9.89], [1.45, 20.27, 9.95], [1.42, 14.81, 10.01], [4.1, 12.32, 10.04], [2.76, 16.3, 11.4], [2.79, 21.69, 11.36], [0.01, 19.0, 11.38], [1.37, 12.27, 12.69], [4.23, 14.84, 12.75], [4.08, 20.27, 12.78], [1.4, 17.71, 12.84], [0.0, 10.85, 14.15], [5.54, 16.28, 14.15], [2.77, 13.56, 14.15], [4.14, 17.71, 15.46], [1.46, 20.27, 15.52], [1.31, 14.84, 15.55], [4.17, 12.29, 15.61], [2.77, 16.28, 16.92], [2.77, 10.85, 16.92], [0.0, 18.99, 16.92], [1.37, 12.29, 18.23], [4.23, 14.84, 18.29], [4.08, 20.27, 18.32], [1.4, 17.71, 18.38], [0.0, 10.85, 19.69], [0.0, 16.28, 19.69], [2.77, 13.56, 19.69], [4.13, 17.65, 21.1], [1.39, 20.19, 21.07], [1.38, 14.91, 21.11], [4.21, 12.29, 21.15], [2.76, 16.31, 22.73], [2.79, 10.83, 22.4], [0.01, 18.88, 22.57], [1.47, 12.38, 23.63], [4.47, 14.96, 23.95], [4.02, 20.19, 23.9], [1.31, 17.72, 24.2], [5.34, 11.22, 24.82], [0.06, 16.14, 25.79], [2.99, 13.53, 25.17], [2.02, 15.1, 26.57], [3.87, 11.83, 26.5], [5.23, 5.26, 46.75], [1.55, 2.0, 46.48], [4.28, 1.86, 46.71], [2.82, 18.88, 46.19], [0.08, 1.73, 45.71], [0.06, 19.12, 45.54], [3.06, 3.97, 45.66], [2.85, 21.59, 45.59], [0.02, 6.39, 45.58], [0.11, 0.06, 45.2], [4.29, 6.21, 44.45], [1.52, 6.07, 44.79], [5.4, 2.79, 44.37], [2.8, 1.27, 43.41], [4.21, 19.9, 43.44], [1.43, 19.9, 43.4], [2.81, 4.06, 42.91], [2.83, 19.71, 42.45], [0.07, 4.52, 42.48], [0.06, 0.27, 42.36], [2.83, 6.81, 42.22], [2.83, 2.49, 42.22], [2.84, 18.12, 41.82], [1.45, 2.31, 41.23], [4.21, 2.31, 41.23], [2.83, 20.85, 41.19], [0.06, 19.35, 40.23], [4.21, 5.33, 40.18], [1.45, 5.32, 40.18], [0.06, 0.33, 39.58], [2.83, 5.12, 39.19], [2.83, 0.78, 39.15], [2.83, 18.21, 39.06], [0.06, 3.09, 38.98], [0.06, 20.45, 38.94], [2.83, 3.54, 38.55], [4.23, 20.25, 37.95], [1.44, 20.25, 37.95], [2.83, 6.23, 37.9], [0.06, 4.73, 36.94], [1.44, 1.57, 36.89], [4.22, 1.56, 36.89], [2.83, 18.27, 36.29], [0.06, 1.36, 35.91], [0.06, 18.73, 35.86], [2.83, 3.6, 35.77], [2.83, 21.03, 35.69], [0.06, 5.84, 35.65], [0.06, 21.48, 35.26], [4.23, 5.64, 34.66], [1.44, 5.63, 34.66], [0.06, 2.47, 34.62], [2.83, 0.97, 33.65], [4.21, 19.51, 33.6], [1.45, 19.5, 33.61], [2.85, 3.7, 33.04], [2.83, 19.29, 32.62], [0.1, 4.15, 32.63], [0.08, 21.58, 32.5], [2.84, 6.43, 32.39], [2.86, 2.12, 32.4], [0.07, 6.9, 31.96], [1.47, 1.92, 31.43], [4.24, 1.89, 31.45], [2.82, 20.45, 31.39], [0.01, 18.81, 30.21], [4.22, 4.78, 30.52], [1.47, 4.97, 30.15], [0.08, 21.67, 29.72], [2.96, 4.62, 29.37], [2.84, 0.27, 29.27], [5.49, 6.98, 29.23], [0.12, 2.71, 29.3], [0.06, 20.08, 29.03], [2.9, 2.97, 28.84], [4.21, 19.97, 28.11], [1.47, 19.94, 28.12], [3.4, 5.69, 28.17], [2.46, 16.11, 46.75], [4.32, 12.85, 46.48], [1.51, 12.71, 46.71], [0.05, 8.03, 46.19], [2.85, 12.58, 45.71], [2.83, 8.27, 45.54], [0.29, 14.82, 45.66], [0.08, 10.74, 45.59], [2.79, 17.24, 45.58], [2.88, 10.91, 45.2], [1.52, 17.06, 44.45], [4.29, 16.92, 44.79], [2.63, 13.64, 44.37], [0.02, 12.12, 43.41], [1.44, 9.05, 43.44], [4.2, 9.05, 43.4], [0.04, 14.92, 42.91], [0.06, 8.86, 42.45], [2.84, 15.37, 42.48], [2.83, 11.12, 42.36], [0.06, 17.67, 42.22], [0.06, 13.34, 42.22], [0.07, 7.27, 41.82], [4.23, 13.16, 41.23], [1.44, 13.16, 41.23], [0.06, 9.99, 41.19], [2.83, 8.5, 40.23], [1.44, 16.18, 40.18], [4.22, 16.17, 40.18], [2.83, 11.18, 39.58], [0.06, 15.97, 39.19], [0.06, 11.64, 39.15], [0.06, 7.36, 39.06], [2.83, 13.94, 38.98], [2.83, 9.6, 38.94], [0.06, 14.39, 38.55], [1.45, 9.4, 37.95], [4.21, 9.4, 37.95], [0.06, 17.08, 37.9], [2.83, 15.59, 36.94], [4.21, 12.42, 36.89], [1.45, 12.41, 36.89], [0.06, 7.42, 36.29], [2.83, 12.21, 35.91], [2.83, 7.87, 35.86], [0.06, 14.45, 35.77], [0.06, 10.18, 35.69], [2.83, 16.69, 35.65], [2.83, 10.63, 35.26], [1.45, 16.49, 34.66], [4.21, 16.49, 34.66], [2.83, 13.32, 34.62], [0.06, 11.82, 33.65], [1.44, 8.66, 33.6], [4.22, 8.65, 33.61], [0.05, 14.58, 32.99], [0.06, 8.48, 32.62], [2.83, 14.98, 32.62], [2.82, 10.67, 32.44], [0.06, 17.29, 32.28], [0.04, 12.97, 32.39], [2.82, 17.71, 31.93], [4.19, 12.8, 31.45], [1.43, 12.8, 31.42], [0.07, 9.68, 31.42], [2.91, 8.11, 30.46], [1.31, 15.86, 29.84], [4.17, 15.77, 30.05], [2.79, 10.84, 29.7], [5.45, 15.5, 28.97], [0.05, 11.03, 29.2], [2.88, 17.97, 29.09], [2.75, 13.5, 29.28], [2.82, 9.19, 29.12], [5.44, 13.84, 28.73], [1.39, 8.97, 28.26], [4.21, 9.03, 28.21], [5.05, 16.48, 27.44]], "relaxed_positions_A": [[1.46, 1.28, 7.01], [4.11, 4.14, 7.12], [0.35, 11.31, 8.84], [5.17, 4.98, 8.94], [2.74, 2.65, 8.35], [4.13, 6.88, 9.89], [1.45, 9.42, 9.95], [1.42, 3.95, 10.01], [4.1, 1.47, 10.04], [2.76, 5.45, 11.4], [2.79, 10.84, 11.36], [0.01, 8.15, 11.38], [1.37, 1.41, 12.69], [4.23, 3.99, 12.75], [4.08, 9.42, 12.78], [1.4, 6.86, 12.84], [0.0, 0.0, 14.15], [5.54, 5.43, 14.15], [2.77, 2.71, 14.15], [4.14, 6.86, 15.46], [1.46, 9.42, 15.52], [1.31, 3.99, 15.55], [4.17, 1.43, 15.61], [2.77, 5.43, 16.92], [2.77, 0.0, 16.92], [0.0, 8.14, 16.92], [1.37, 1.43, 18.23], [4.23, 3.99, 18.29], [4.08, 9.42, 18.32], [1.4, 6.86, 18.38], [0.0, 0.0, 19.69], [0.0, 5.43, 19.69], [2.77, 2.71, 19.69], [4.13, 6.92, 20.9], [1.48, 9.4, 20.99], [1.29, 4.0, 21.09], [4.16, 1.39, 21.14], [2.71, 5.57, 22.32], [2.77, 21.59, 22.41], [5.52, 8.18, 22.37], [1.46, 1.42, 23.68], [4.05, 3.99, 23.6], [4.08, 9.38, 23.82], [1.37, 6.95, 23.89], [5.26, 0.29, 24.81], [0.23, 5.05, 24.68], [2.78, 2.71, 25.26], [1.34, 4.17, 26.44], [4.19, 1.41, 26.54], [1.46, 12.13, 7.01], [4.11, 14.99, 7.12], [0.35, 0.46, 8.84], [5.17, 15.83, 8.94], [2.74, 13.5, 8.35], [4.13, 17.73, 9.89], [1.45, 20.27, 9.95], [1.42, 14.81, 10.01], [4.1, 12.32, 10.04], [2.76, 16.3, 11.4], [2.79, 21.69, 11.36], [0.01, 19.0, 11.38], [1.37, 12.27, 12.69], [4.23, 14.84, 12.75], [4.08, 20.27, 12.78], [1.4, 17.71, 12.84], [0.0, 10.85, 14.15], [5.54, 16.28, 14.15], [2.77, 13.56, 14.15], [4.14, 17.71, 15.46], [1.46, 20.27, 15.52], [1.31, 14.84, 15.55], [4.17, 12.29, 15.61], [2.77, 16.28, 16.92], [2.77, 10.85, 16.92], [0.0, 18.99, 16.92], [1.37, 12.29, 18.23], [4.23, 14.84, 18.29], [4.08, 20.27, 18.32], [1.4, 17.71, 18.38], [0.0, 10.85, 19.69], [0.0, 16.28, 19.69], [2.77, 13.56, 19.69], [4.14, 17.66, 21.09], [1.39, 20.19, 21.07], [1.38, 14.91, 21.11], [4.21, 12.29, 21.14], [2.77, 16.32, 22.73], [2.78, 10.83, 22.4], [0.01, 18.88, 22.57], [1.46, 12.39, 23.62], [4.48, 14.97, 23.94], [4.02, 20.18, 23.9], [1.31, 17.72, 24.21], [5.36, 11.21, 24.83], [0.06, 16.13, 25.81], [3.0, 13.54, 25.16], [2.02, 15.1, 26.57], [3.88, 11.84, 26.49], [5.23, 5.26, 46.75], [1.55, 2.0, 46.48], [4.28, 1.85, 46.7], [2.82, 18.88, 46.19], [0.08, 1.73, 45.71], [0.06, 19.12, 45.54], [3.06, 3.97, 45.66], [2.85, 21.59, 45.59], [0.02, 6.38, 45.58], [0.11, 0.05, 45.2], [4.29, 6.21, 44.45], [1.52, 6.07, 44.79], [5.4, 2.78, 44.37], [2.8, 1.27, 43.41], [4.21, 19.9, 43.44], [1.43, 19.9, 43.4], [2.81, 4.06, 42.91], [2.83, 19.71, 42.45], [0.07, 4.52, 42.48], [0.06, 0.27, 42.36], [2.83, 6.81, 42.22], [2.83, 2.48, 42.22], [2.84, 18.12, 41.82], [1.45, 2.31, 41.23], [4.21, 2.3, 41.23], [2.83, 20.84, 41.19], [0.06, 19.35, 40.23], [4.21, 5.33, 40.18], [1.45, 5.32, 40.18], [0.06, 0.33, 39.58], [2.83, 5.12, 39.19], [2.83, 0.78, 39.15], [2.83, 18.21, 39.06], [0.06, 3.09, 38.97], [0.06, 20.45, 38.93], [2.83, 3.54, 38.55], [4.22, 20.25, 37.95], [1.44, 20.24, 37.94], [2.83, 6.23, 37.9], [0.06, 4.73, 36.94], [1.44, 1.56, 36.89], [4.22, 1.56, 36.89], [2.83, 18.27, 36.29], [0.06, 1.36, 35.9], [0.06, 18.72, 35.86], [2.83, 3.6, 35.77], [2.83, 21.03, 35.69], [0.06, 5.84, 35.65], [0.06, 21.48, 35.26], [4.22, 5.63, 34.66], [1.44, 5.63, 34.66], [0.06, 2.47, 34.62], [2.83, 0.97, 33.65], [4.21, 19.5, 33.6], [1.45, 19.5, 33.61], [2.85, 3.7, 33.04], [2.83, 19.29, 32.63], [0.1, 4.15, 32.64], [0.08, 21.58, 32.51], [2.84, 6.43, 32.38], [2.86, 2.11, 32.4], [0.07, 6.88, 31.97], [1.47, 1.92, 31.43], [4.24, 1.89, 31.44], [2.82, 20.43, 31.38], [0.02, 18.83, 30.21], [4.23, 4.78, 30.52], [1.47, 4.97, 30.17], [0.08, 21.68, 29.72], [2.97, 4.63, 29.37], [2.84, 0.27, 29.28], [5.5, 6.99, 29.25], [0.12, 2.72, 29.3], [0.06, 20.08, 29.02], [2.9, 2.98, 28.84], [4.21, 19.97, 28.1], [1.47, 19.95, 28.11], [3.4, 5.71, 28.18], [2.46, 16.11, 46.75], [4.32, 12.85, 46.48], [1.51, 12.7, 46.7], [0.05, 8.02, 46.19], [2.85, 12.58, 45.71], [2.83, 8.27, 45.54], [0.29, 14.82, 45.66], [0.08, 10.74, 45.59], [2.79, 17.24, 45.58], [2.88, 10.91, 45.2], [1.51, 17.06, 44.45], [4.29, 16.92, 44.79], [2.63, 13.64, 44.37], [0.02, 12.12, 43.41], [1.44, 9.04, 43.44], [4.2, 9.05, 43.4], [0.04, 14.91, 42.91], [0.06, 8.86, 42.45], [2.84, 15.37, 42.48], [2.83, 11.12, 42.36], [0.06, 17.66, 42.22], [0.06, 13.33, 42.22], [0.07, 7.26, 41.82], [4.22, 13.16, 41.23], [1.44, 13.16, 41.23], [0.06, 9.99, 41.19], [2.83, 8.49, 40.23], [1.44, 16.18, 40.18], [4.22, 16.17, 40.18], [2.83, 11.18, 39.58], [0.06, 15.97, 39.19], [0.06, 11.63, 39.15], [0.06, 7.36, 39.06], [2.83, 13.94, 38.97], [2.83, 9.6, 38.93], [0.06, 14.39, 38.55], [1.45, 9.4, 37.95], [4.21, 9.39, 37.94], [0.06, 17.08, 37.9], [2.83, 15.58, 36.94], [4.21, 12.42, 36.89], [1.45, 12.41, 36.89], [0.06, 7.42, 36.29], [2.83, 12.21, 35.9], [2.83, 7.87, 35.86], [0.06, 14.45, 35.77], [0.06, 10.18, 35.69], [2.83, 16.69, 35.65], [2.83, 10.63, 35.26], [1.45, 16.49, 34.66], [4.21, 16.48, 34.66], [2.83, 13.32, 34.62], [0.06, 11.82, 33.65], [1.44, 8.65, 33.6], [4.22, 8.65, 33.61], [0.05, 14.58, 32.99], [0.06, 8.47, 32.62], [2.83, 14.98, 32.63], [2.82, 10.67, 32.45], [0.06, 17.29, 32.28], [0.04, 12.96, 32.39], [2.82, 17.7, 31.94], [4.19, 12.79, 31.44], [1.43, 12.8, 31.42], [0.07, 9.66, 31.41], [2.9, 8.13, 30.46], [1.31, 15.86, 29.85], [4.17, 15.77, 30.07], [2.79, 10.85, 29.69], [5.44, 15.5, 28.98], [0.04, 11.04, 29.22], [2.87, 17.98, 29.11], [2.75, 13.51, 29.28], [2.81, 9.2, 29.11], [5.44, 13.84, 28.75], [1.39, 8.98, 28.24], [4.21, 9.03, 28.2], [5.04, 16.47, 27.45]], "largest_force_eV_per_A": 0.031}, "notes_on_the_results": {"warnings": ["ZnAl₂Se₄'s bare levels, and so the dipole, are those of its partly filled plane, and may be far from a real surface's. So may the line-up, where the crystals hardly bond."]}, "run_times": ["structure search with the learned potential PET-MAD and D3 (254 atoms): 715 s on 16 vCPUs (AMD EPYC).", "r²SCAN+rVV10 potentials and edges of a bulk crystal in our DFT code, 2 runs (7 to 13 atoms): 6 to 7 s each on 16 vCPUs (AMD EPYC).", "HSE06 band edges of a bulk crystal in our DFT code, 2 runs (7 to 13 atoms): 12 to 21 s each on 16 vCPUs (AMD EPYC).", "r²SCAN+rVV10 relaxation of a slab in our DFT code (254 atoms): 1,009 s on 60 vCPUs (Intel Xeon).", "r²SCAN+rVV10 single point of a slab in our DFT code (254 atoms): 482 s on 60 vCPUs (Intel Xeon).", "r²SCAN+rVV10 relaxation of a slab in our DFT code, 2 runs (98 to 156 atoms): 171 to 527 s each on 16 vCPUs (Intel Xeon).", "r²SCAN+rVV10 single point of a slab in our DFT code, 2 runs (98 to 156 atoms): 113 to 259 s each on 16 vCPUs (Intel Xeon)."]}